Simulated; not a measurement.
{"formula": "SrNi5Sb2", "space_group": "Immm", "property": "Bader charges", "method": {"name": "r²SCAN, with Bader's analysis of the density", "program": "our DFT code", "known_error": "In our tests on over 100 crystals, our DFT code's and VASP's mean charges of an element differed by 0.01 e in the median, and by about 0.3 e at most, in perchlorates, where our DFT code's match a calculation with all the electrons."}, "notes": ["Sites are numbered by element in the order of the structure's list, and are given only where an element's atoms differ by 0.05 e or more.", "A Bader charge is not an oxidation state: in a salt it's usually smaller, and in an alloy it also counts how the atoms share the space.", "Our own script averages the atoms' charges, and gives any maximum of the density on a bond between two like atoms of a non-metal or metalloid to those atoms.", "Electrons between the atoms, as in an electride, count as an atom's unless the density has a maximum there.", "The values leave out spin–orbit coupling."], "structure": {"cell": {"a": 3.966, "b": 6.71, "c": 10.02}, "sites": [["Sr", "2a", 0, 0, 0], ["Ni", "2d", 0.5, 0, 0.5], ["Ni", "8l", 0, 0.1767, 0.375], ["Sb", "4j", 0.5, 0, 0.2554]], "relaxed_in": "r²SCAN", "starting_structure": "a guess, made by putting other elements into a known structure and scaling its cell"}, "values": {"mean_charges_e": {"Sr": 1.34, "Ni": -0.22, "Sb": -0.13}, "charges_of_unlike_sites_e": {"Ni1": -0.16, "Ni2": -0.23}, "mean_basin_volumes_Å3": {"Sr": 17.4, "Ni": 14.2, "Sb": 22.4}}, "ground_state": {"method": "r²SCAN", "program": "our DFT code", "energy_above_hull_meV_per_atom": 175, "magnetic_order": "none"}, "run_times": {"this_property": ["Our DFT code, r²SCAN single point with Bader charges (8 atoms, 675 k-points): 31 s on 4 vCPUs (AMD EPYC)."]}}